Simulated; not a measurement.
{"series": "Pairs of Lu on a site of Hf with a defect on a site of Hf in monoclinic HfO2, at the charge +1", "what_changes": "the partner", "about": "These values are gathered from the members' own records, and the series may have further members that aren't given here. A pair of members is compared in the methods that have both. The methods disagree on it if two put it in opposite orders, each by more than any stated margin, and it's otherwise too close to tell if one is within that margin. Signs are counted likewise. A percentage is null where the mean size is within the margin. Agreement between methods doesn't show that they're right.", "quantities": [{"quantity": "the relaxation volume with the Fermi level tied to the conduction band's edge, in Å³", "methods_and_checks": ["Plane-wave PAW DFT, from supercells' stresses, with each method on its own lattice. Against measurements, and as a share of their mean size, HSE06 missed the volumes of 12 dopants in Si, Ge, GaAs and diamond by 20% on average, the pressure shifts of 16 levels in Si, Ge, GaAs and InP by 19%, and the traceless dipoles of 6 defects in Si and diamond by 26%, with every clear sign right. Most of those levels' shifts are largely the band's own. No other host was checked, and so no oxide or nitride."], "members": [{"member": "Nb on a site of Hf", "HSE06": 1.7, "DD-r²SCAN": 2.3, "HSEsol": 1.8}, {"member": "Sn on a site of Hf", "HSE06": 8.5, "DD-r²SCAN": 9.2, "HSEsol": 9.2}, {"member": "Ta on a site of Hf", "HSE06": 1.9, "DD-r²SCAN": 2.4, "HSEsol": 2.1}, {"member": "Ti on a site of Hf"}, {"member": "W on a site of Hf", "HSE06": -0.4, "DD-r²SCAN": -0.4, "r²SCAN": -0.4}]}]}